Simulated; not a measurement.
{"series": "Adsorption of PH3 on GaN(10-10)", "what_changes": "how the surface is ended", "about": "These values are gathered from the members' own records, and the series may have further members that aren't given here. A pair of members is compared in the methods that have both. The methods disagree on it if two put it in opposite orders, each by more than any stated margin, and it's otherwise too close to tell if one is within that margin. Signs are counted likewise. A percentage is null where the mean size is within the margin. Agreement between methods doesn't show that they're right.", "quantities": [{"quantity": "adsorption energy, in eV", "methods_and_checks": ["Plane-wave PAW DFT, with one adsorbate in a periodic slab's cell. A learned potential proposed the poses, r²SCAN+rVV10 relaxed the best, and the other functionals took its lowest structure, which they relaxed again on metals and left as it was elsewhere, so another form may be lower in them. Each value is for the lowest structure found in which the adsorbate stays whole, counted from the clean slab and the free adsorbate, and is negative for binding. A member that reacted in every start, or in effect in its lowest structure, is missing. Reactions weren't searched for and no barrier was calculated, so a member with no remark on a lower product may be only metastable too. Members can also differ in their cell, as each one's coverage shows, and unlike surfaces in their slab's thickness and in how fully they're ended."], "members": [{"member": "bare GaN(10-10)", "note": "1.0 per nm²; P bonded to the surface's Ga at 2.49 Å; its class is unchecked against measurements", "r²SCAN+rVV10": -1.05, "rev-vdW-DF2": -0.92, "RPBE-D3": -0.91, "HSE06-D3": -1.12, "ωB97M-V": -0.98}, {"member": "GaN(10-10), with one F on each top Ga and one H on each top N", "note": "1.0 per nm²; no bond to the surface; its class is unchecked against measurements", "r²SCAN+rVV10": -0.44, "rev-vdW-DF2": -0.38, "RPBE-D3": -0.38, "HSE06-D3": -0.49, "ωB97M-V": -0.45}, {"member": "GaN(10-10), with one NH₂ on each top Ga and one H on each top N", "note": "1.0 per nm²; no bond to the surface; its class is unchecked against measurements", "r²SCAN+rVV10": -0.27, "rev-vdW-DF2": -0.22, "RPBE-D3": -0.26, "HSE06-D3": -0.31, "ωB97M-V": -0.28}, {"member": "GaN(10-10), with one OH on each top Ga and one H on each top N", "note": "1.0 per nm²; no bond to the surface; its class is unchecked against measurements", "r²SCAN+rVV10": -0.35, "rev-vdW-DF2": -0.29, "RPBE-D3": -0.3, "HSE06-D3": -0.39, "ωB97M-V": -0.37}], "agreement": {"margin": 0.05, "all methods": {"on_each_member's_sign": {"agree": 4, "disagree": 0}, "on_each_pair's_order": {"agree": 5, "disagree": 0, "too_close_to_tell": 1}}, "rev-vdW-DF2 against r²SCAN+rVV10": {"on_each_member's_sign": {"agree": 4, "disagree": 0}, "on_each_pair's_order": {"agree": 6, "disagree": 0}, "mean_difference": 0.075, "mean_absolute_difference_as_percent_of_the_mean_size": 14.2, "mean_absolute_difference_in_changes_between_members_as_percent_of_their_mean_size": 9.9}, "RPBE-D3 against r²SCAN+rVV10": {"on_each_member's_sign": {"agree": 4, "disagree": 0}, "on_each_pair's_order": {"agree": 5, "disagree": 0, "too_close_to_tell": 1}, "mean_difference": 0.065, "mean_absolute_difference_as_percent_of_the_mean_size": 12.3, "mean_absolute_difference_in_changes_between_members_as_percent_of_their_mean_size": 16.5}, "HSE06-D3 against r²SCAN+rVV10": {"on_each_member's_sign": {"agree": 4, "disagree": 0}, "on_each_pair's_order": {"agree": 6, "disagree": 0}, "mean_difference": -0.05, "mean_absolute_difference_as_percent_of_the_mean_size": 9.5, "mean_absolute_difference_in_changes_between_members_as_percent_of_their_mean_size": 4.1}, "ωB97M-V against r²SCAN+rVV10": {"on_each_member's_sign": {"agree": 4, "disagree": 0}, "on_each_pair's_order": {"agree": 6, "disagree": 0}, "mean_difference": 0.0075, "mean_absolute_difference_as_percent_of_the_mean_size": 5.2, "mean_absolute_difference_in_changes_between_members_as_percent_of_their_mean_size": 11.1}}}]}